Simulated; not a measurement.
{"material": "amorphous Si₅₇Ta₄₃ oxide", "family": "silicate, aluminate and oxynitride glasses", "design": {"Al": 0, "Mg": 0, "Sr": 0, "La": 0, "Y": 0, "Sc": 0, "Ta": 43, "Ti": 0, "nitrogen": 0}, "nominal_atomic_percent": {"Si": 17.73, "Ta": 13.38, "O": 68.9}, "method": "One small cell of this glass, which a learned potential quenched from the melt. r²SCAN in the DFT code relaxed the atoms without spin, in a cell whose volume the potential had set, and HSE06 was run on the result. A gap lies between a cell's highest filled and lowest empty levels at Γ, so tail and defect states count. The formation energy is from the elements' crystals and O₂ and N₂ molecules, with no correction. The quench is many orders of magnitude faster than any real melt's, and the glass has no hydrogen or pores, so a deposited film may be denser or lighter. This composition may crystallise or unmix when it is really melted.", "check_against_measurements": "None of these values has been checked against measurements.", "atoms_in_the_cell": {"O": 53, "Si": 14, "Ta": 10}, "shows_crystalline_order": false, "formation_energy_ev_per_atom": -2.931, "r2scan_gap_ev": 4.14, "hse06_gap_ev": 5.241, "relaxation": {"converged": true, "steps": 9, "energy_change_ev": -0.254, "largest_force_left_ev_per_angstrom": 0.037}, "structure_from_the_learned_potential": {"cubic_cell_side_angstrom": 10.713, "positions_angstrom": {"O": [[10.576, 4.466, 8.902], [7.616, 6.847, 6.832], [3.329, 4.063, 0.1], [0.391, 9.618, 8.316], [10.369, 4.717, 3.025], [5.705, 10.289, 1.827], [4.084, 10.579, 6.172], [1.122, 2.59, 7.504], [4.167, 6.142, 9.434], [4.013, 8.485, 2.704], [4.794, 8.292, 0.23], [10.015, 9.15, 0.036], [3.359, 4.202, 3.104], [7.01, 0.971, 5.281], [10.043, 9.385, 5.864], [8.096, 2.665, 8.772], [5.597, 5.344, 2.631], [7.919, 8.045, 4.5], [1.36, 9.646, 1.585], [4.207, 1.758, 1.752], [2.647, 0.049, 3.995], [6.111, 1.446, 10.705], [10.281, 5.607, 0.515], [9.371, 3.749, 6.662], [9.29, 2.456, 4.26], [6.531, 7.772, 2.141], [8.499, 6.055, 9.223], [2.967, 2.153, 5.496], [6.322, 7.613, 8.916], [6.765, 1.91, 2.523], [7.819, 4.431, 4.456], [6.205, 8.995, 6.174], [9.785, 8.987, 2.708], [5.619, 3.261, 4.731], [6.216, 6.038, 0.253], [1.446, 0.09, 6.279], [5.714, 6.544, 5.058], [8.739, 8.558, 8.546], [10.499, 1.919, 9.924], [5.375, 1.946, 7.288], [9.798, 0.951, 7.275], [0.16, 7.151, 9.226], [9.914, 6.375, 5.016], [3.51, 4.994, 5.637], [9.33, 3.225, 1.174], [6.677, 0.147, 8.336], [3.056, 4.192, 8.155], [0.922, 4.298, 5.425], [1.203, 2.508, 1.43], [8.138, 5.573, 1.938], [1.201, 8.151, 4.107], [5.415, 3.733, 9.288], [10.052, 0.646, 1.493]], "Si": [[7.797, 7.254, 8.374], [10.215, 8.643, 9.228], [5.308, 8.74, 1.709], [4.016, 4.526, 9.379], [10.07, 5.785, 9.627], [6.821, 7.593, 5.617], [5.347, 7.042, 10.046], [10.426, 2.075, 0.8], [5.729, 1.162, 1.518], [9.52, 4.773, 1.676], [10.417, 9.79, 1.444], [6.671, 6.173, 1.784], [0.03, 10.421, 6.943], [2.782, 0.564, 5.562]], "Ta": [[9.812, 8.147, 4.477], [10.039, 2.714, 8.172], [9.752, 4.381, 4.883], [2.955, 3.156, 1.673], [5.943, 0.14, 6.61], [2.321, 3.65, 6.461], [4.898, 4.92, 4.378], [7.401, 2.528, 4.195], [6.373, 2.086, 8.919], [2.324, 9.173, 3.112]]}}, "structure_relaxed_by_dft": {"cubic_cell_side_angstrom": 10.713, "positions_angstrom": {"O": [[10.519, 4.41, 8.939], [7.647, 6.955, 6.761], [3.261, 4.137, 0.144], [0.442, 9.543, 8.262], [10.361, 4.735, 2.994], [5.577, 10.266, 1.893], [4.048, 10.629, 6.458], [1.121, 2.57, 7.48], [4.164, 6.159, 9.421], [3.974, 8.32, 2.63], [4.842, 8.317, 0.173], [10.173, 9.156, 0.013], [3.256, 4.244, 3.124], [7.072, 1.072, 5.391], [10.022, 9.343, 5.849], [8.081, 2.669, 8.761], [5.502, 5.356, 2.55], [7.924, 8.072, 4.438], [1.39, 9.751, 1.695], [4.2, 1.809, 1.771], [2.877, 10.684, 4.108], [6.109, 1.378, 0.035], [10.178, 5.646, 0.494], [9.457, 3.662, 6.611], [9.293, 2.492, 4.165], [6.525, 7.75, 2.11], [8.477, 6.052, 9.128], [2.98, 2.145, 5.523], [6.304, 7.63, 8.826], [6.757, 1.853, 2.57], [7.84, 4.425, 4.575], [6.21, 9.077, 6.057], [9.811, 8.937, 2.657], [5.607, 3.351, 4.656], [6.267, 6.068, 0.18], [1.398, 0.089, 6.213], [5.727, 6.572, 4.996], [8.755, 8.572, 8.59], [10.535, 1.873, 9.934], [5.468, 2.028, 7.299], [9.784, 0.885, 7.31], [0.151, 7.101, 9.196], [9.933, 6.393, 5.006], [3.547, 4.996, 5.679], [9.334, 3.209, 1.159], [6.637, 0.149, 8.38], [3.025, 4.188, 8.193], [0.956, 4.296, 5.428], [1.192, 2.498, 1.474], [8.069, 5.477, 1.962], [1.235, 8.186, 4.113], [5.357, 3.702, 9.395], [10.023, 0.642, 1.508]], "Si": [[7.801, 7.286, 8.328], [10.256, 8.604, 9.208], [5.282, 8.692, 1.69], [3.98, 4.546, 9.41], [10.02, 5.761, 9.594], [6.805, 7.649, 5.555], [5.371, 7.058, 9.991], [10.431, 2.061, 0.801], [5.705, 1.142, 1.557], [9.493, 4.759, 1.654], [10.452, 9.802, 1.445], [6.635, 6.145, 1.743], [0.02, 10.371, 6.931], [2.813, 0.548, 5.656]], "Ta": [[9.803, 8.137, 4.438], [10.058, 2.664, 8.155], [9.77, 4.378, 4.853], [2.931, 3.185, 1.687], [5.943, 0.195, 6.675], [2.33, 3.65, 6.471], [4.839, 4.967, 4.338], [7.428, 2.53, 4.227], [6.375, 2.105, 8.968], [2.384, 9.176, 3.152]]}}, "run_times": ["a learned potential's quench at 7 K/ps in LAMMPS, 4 melts to a run, 4 runs (402 atoms): 2,607 to 3,327 s each on 4 vCPUs (AMD EPYC, Intel Xeon).", "a learned potential's quench of 6 small cells in LAMMPS (77 atoms): 157 s on 4 vCPUs (AMD EPYC).", "r²SCAN relaxation, 6 runs (77 to 84 atoms): 53 to 91 s each on 16 vCPUs (Intel Xeon).", "r²SCAN single point, 6 runs (77 to 84 atoms): 7 to 12 s each on 16 vCPUs (Intel Xeon).", "HSE06 single point, 6 runs (77 to 84 atoms): 22 to 38 s each on 16 vCPUs (Intel Xeon)."]}